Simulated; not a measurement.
{"material": "F-43m CdS(110) on P4₂/mnm MgF₂(110)", "family": "junctions of semiconductors and insulators", "design": {"substrate": "MgF2", "film": "CdS F-43m", "fit": 1}, "method": "One abrupt interface between two stoichiometric slabs in vacuum, at 0 K, with the film strained to the substrate. Indices are on the axes of each space group's standard setting. Each crystal was relaxed beforehand in r²SCAN+rVV10 in VASP. The learned potential PET-MAD ranked its faces and endings, and with D3 chose the arrangement, and but for magnetic metals and some other magnets set the film's thinning and inner displacements and each slab's far face, which DFT holds as they are. r²SCAN+rVV10 in our DFT code (PAW, 480 eV, dipole correction) relaxed up to 6 Å on each side of the interface, and the same atoms of each slab alone, for up to three pairs of endings. The values are those of the pair with the highest work of separation less the cost of its two cuts, which is the potential's less what the bare slabs gain in DFT. Band edges are those of the unstrained bulk crystals in HSE06, plus any spin–orbit shift from r²SCAN in VASP, lined up by the atoms' potentials in each slab's middle, and followed to the interface along any field there.", "check_against_measurements": {"summary": "The valence offsets were compared with published measurements on 103 pairs, whatever face was measured, and the conduction offsets on 40, many of them derived from measured gaps. They were 0.91 and 0.93 eV off (root mean square). Half of the valence offsets were within 0.38 eV, but 19 missed by over 1 eV, and the worst by 3.9 eV. Sorted afterwards, those with a face that is said to be made neutral by a partly filled plane, or with a warning of a field, did no better than predicting no change, and those with a gap of over 6 eV were about 1.2 eV off. The work and the dipole are unchecked. About a fifth of the library was added after this comparison: most of its magnets, ordered alloys and semimetals, every crystal of over 24 atoms, and those with Pr, Nd or a noble gas.", "properties": {"valence offset": {"bar": "missed, with a mean error in a change of 0.92 eV, against a bar of 0.35 and 1.76 for predicting no change", "least_change_taken_as_resolved": "0.95 eV"}, "conduction offset": {"bar": "missed, with a mean error in a change of 0.70 eV, against a bar of 0.35 and 1.42 for predicting no change", "least_change_taken_as_resolved": "0.95 eV"}}}, "known_limit": "Our DFT code often warns that a k-mesh, which is shifted off Γ, lacks the crystal's symmetry. For 107 bulk crystals with that warning, the HSE06 gaps were within 0.1 eV of VASP's. Its effect on the slabs is untested.", "warnings": ["Nothing tests how far the two crystals would react in time, or whether this interface could be grown. Other faces, endings or oxygen contents can give very different values."], "substrate": {"formula": "MgF2", "space_group": "P4_2/mnm", "lattice_lengths_A": [4.586, 4.586, 3.027], "face": "(110)", "cells_in_the_ending": 1, "outer_planes_before_relaxing": "F, Mg₂F₂ at 1.3 Å, F at 2.6 Å", "on_the_relaxed_bare_face": "each element's outermost atom lies at a depth of 0.0 Å for F and 1.1 Å for Mg", "hse06_gap_eV": 9.63, "r2scan_rvv10_gap_without_spin_orbit_coupling_eV": 8.14, "spin_orbit_coupling_included": false, "bare_ionisation_energy_eV": 11.37, "bare_electron_affinity_eV": 1.74}, "film": {"formula": "CdS", "space_group": "F-43m", "lattice_lengths_A": [5.862, 5.862, 5.862], "face": "(110)", "cells_in_the_ending": 1, "outer_planes_before_relaxing": "CdS, CdS at 2.1 Å", "on_the_relaxed_bare_face": "each element's outermost atom lies at a depth of 0.0 Å for S and 0.6 Å for Cd", "note": "The lattice lengths are the unstrained crystal's, and the bare levels the strained film's.", "hse06_gap_eV": 2.11, "r2scan_rvv10_gap_without_spin_orbit_coupling_eV": 1.5, "spin_orbit_coupling_included": true, "bare_ionisation_energy_eV": 6.68, "bare_electron_affinity_eV": 4.57}, "fit": "3 cells of CdS(110) on 4 of MgF₂(110), with [001] along [001], in 78.5 Å² and 210 atoms; the film is strained by +4.3% and +3.3% in the plane and −3.7% along its normal", "values": {"valence_offset_eV": 4.97, "conduction_offset_eV": -2.55, "work_of_separation_J_per_m2": 0.32, "shortest_distance_across_A": 2.4, "interface_dipole_eV": 0.28, "alignment": "straddling (type I), with the lower conduction edge in CdS and the higher valence edge in CdS"}, "standard_errors": {}, "definitions": {"valence_offset_eV": "The film's valence edge less the substrate's.", "conduction_offset_eV": "The film's conduction edge less the substrate's.", "work_of_separation_J_per_m2": "The energy to part the interface into two relaxed slabs, with the film still strained.", "shortest_distance_across_A": "The shortest distance between an atom of the substrate and one of the film.", "interface_dipole_eV": "How far joining raises the film's levels against the substrate's, from where a common vacuum level puts them."}, "search": ["the learned potential PET-MAD, with D3's dispersion, relaxed 32 placings, and has a work of separation of 0.35 J/m² for this one", "MgF₂ ends, before relaxing and in one cell of its face, in F, Mg₂F₂ at 1.3 Å, F at 2.6 Å", "CdS ends, before relaxing and in one cell of its face, in CdS, CdS at 2.1 Å"], "other_endings": [], "bonding": "shortest distance across 2.40 Å (Cd–F, the film's atom first); contacts within 1.17 times their covalent radii and 0.7 Å of both atoms' shortest: S–Mg 1.3 per nm² at 2.83 Å", "structure": {"cell_A": [[6.053, 0.0, 0.0], [0.0, 12.972, 0.0], [0.0, 0.0, 56.0]], "symbols": "F Mg Mg F F F F Mg Mg F F F F Mg Mg F F F F Mg Mg F F F F Mg Mg F F F F Mg Mg F F F F Mg Mg F F F F Mg Mg F F F F Mg Mg F F F F Mg Mg F F F F Mg Mg F F F F Mg Mg F F F F Mg Mg F F F F Mg Mg F F F F Mg Mg F F F F Mg Mg F F F F Mg Mg F F F F Mg Mg F F F F Mg Mg F F F F Mg Mg F F F F Mg Mg F F F F Mg Mg F F F F Mg Mg F F F F Mg Mg F F F Cd S Cd S Cd S Cd S Cd S Cd S Cd S Cd S Cd S Cd S Cd S Cd S Cd S Cd S Cd S Cd S Cd S Cd S Cd S Cd S Cd S Cd S Cd S Cd S Cd S Cd S Cd S Cd S Cd S Cd S Cd S Cd S Cd S", "substrate_atoms": 144, "positions_from_the_learned_potential_A": [[6.05, 0.01, 7.61], [0.0, 3.24, 9.02], [1.51, 0.0, 8.76], [1.52, 2.02, 8.81], [1.52, 4.47, 8.8], [6.05, 12.97, 10.17], [6.05, 3.25, 10.93], [0.0, 0.0, 12.14], [1.51, 3.24, 12.22], [1.51, 5.2, 12.18], [1.51, 1.29, 12.17], [0.0, 3.24, 13.47], [0.0, 0.0, 14.16], [0.0, 3.24, 15.44], [1.51, 0.0, 15.44], [1.51, 1.96, 15.44], [1.51, 4.52, 15.44], [0.0, 0.0, 16.72], [0.0, 3.24, 17.4], [0.0, 0.0, 18.68], [1.51, 3.24, 18.68], [1.51, 5.21, 18.68], [1.51, 1.28, 18.68], [0.0, 3.24, 19.96], [0.0, 0.0, 20.64], [6.05, 3.24, 21.94], [1.52, 12.97, 21.91], [1.51, 1.95, 21.94], [1.52, 4.51, 21.96], [6.04, 12.97, 23.2], [6.03, 3.17, 23.94], [6.04, 12.97, 25.1], [1.53, 3.26, 25.21], [1.46, 5.24, 25.1], [1.49, 1.24, 25.32], [0.05, 3.4, 26.51], [6.05, 6.49, 7.61], [0.0, 9.73, 9.02], [1.51, 6.49, 8.76], [1.52, 8.5, 8.81], [1.52, 10.96, 8.8], [6.05, 6.48, 10.17], [6.05, 9.73, 10.93], [0.0, 6.49, 12.14], [1.51, 9.73, 12.22], [1.51, 11.69, 12.18], [1.51, 7.77, 12.17], [0.0, 9.73, 13.47], [0.0, 6.49, 14.16], [0.0, 9.73, 15.44], [1.51, 6.49, 15.44], [1.51, 8.45, 15.44], [1.51, 11.01, 15.44], [0.0, 6.49, 16.72], [0.0, 9.73, 17.4], [0.0, 6.49, 18.68], [1.51, 9.73, 18.68], [1.51, 11.69, 18.68], [1.51, 7.77, 18.68], [0.0, 9.73, 19.96], [0.0, 6.49, 20.64], [6.05, 9.73, 21.94], [1.53, 6.49, 21.92], [1.52, 8.46, 21.96], [1.51, 11.02, 21.94], [6.04, 6.48, 23.12], [6.03, 9.8, 23.94], [6.05, 6.48, 25.0], [1.53, 9.71, 25.21], [1.49, 11.73, 25.32], [1.46, 7.73, 25.1], [0.05, 9.56, 26.51], [3.02, 0.01, 7.61], [3.03, 3.24, 9.02], [4.54, 0.0, 8.76], [4.54, 2.02, 8.81], [4.54, 4.47, 8.8], [3.02, 12.97, 10.17], [3.03, 3.25, 10.93], [3.03, 0.0, 12.14], [4.54, 3.24, 12.22], [4.54, 5.2, 12.18], [4.54, 1.29, 12.17], [3.03, 3.24, 13.47], [3.03, 0.0, 14.16], [3.03, 3.24, 15.44], [4.54, 0.0, 15.44], [4.54, 1.96, 15.44], [4.54, 4.52, 15.44], [3.03, 0.0, 16.72], [3.03, 3.24, 17.4], [3.03, 0.0, 18.68], [4.54, 3.24, 18.68], [4.54, 5.21, 18.68], [4.54, 1.28, 18.68], [3.03, 3.24, 19.96], [3.03, 0.0, 20.64], [3.03, 3.24, 21.94], [4.53, 12.97, 21.9], [4.55, 1.95, 21.92], [4.54, 4.52, 21.94], [3.04, 12.97, 23.25], [3.06, 3.15, 23.9], [3.02, 12.97, 25.21], [4.55, 3.29, 25.31], [4.58, 5.26, 25.23], [4.55, 1.25, 25.41], [3.01, 3.57, 26.38], [3.02, 6.49, 7.61], [3.03, 9.73, 9.02], [4.54, 6.49, 8.76], [4.54, 8.5, 8.81], [4.54, 10.96, 8.8], [3.02, 6.48, 10.17], [3.03, 9.73, 10.93], [3.03, 6.49, 12.14], [4.54, 9.73, 12.22], [4.54, 11.69, 12.18], [4.54, 7.77, 12.17], [3.03, 9.73, 13.47], [3.03, 6.49, 14.16], [3.03, 9.73, 15.44], [4.54, 6.49, 15.44], [4.54, 8.45, 15.44], [4.54, 11.01, 15.44], [3.03, 6.49, 16.72], [3.03, 9.73, 17.4], [3.03, 6.49, 18.68], [4.54, 9.73, 18.68], [4.54, 11.69, 18.68], [4.54, 7.77, 18.68], [3.03, 9.73, 19.96], [3.03, 6.49, 20.64], [3.03, 9.74, 21.94], [4.52, 6.49, 21.9], [4.54, 8.45, 21.95], [4.54, 11.02, 21.92], [3.04, 6.48, 23.25], [3.06, 9.83, 23.9], [2.99, 6.48, 25.32], [4.55, 9.68, 25.31], [4.55, 11.72, 25.42], [4.58, 7.71, 25.24], [3.01, 9.4, 26.37], [1.22, 8.65, 47.8], [2.3, 10.81, 48.39], [3.85, 10.8, 46.41], [5.26, 8.64, 46.29], [0.81, 8.63, 44.27], [2.23, 10.79, 44.34], [3.8, 10.78, 42.33], [5.22, 8.62, 42.33], [0.77, 8.61, 40.33], [2.2, 10.78, 40.33], [3.8, 10.78, 38.34], [5.22, 8.62, 38.33], [0.77, 8.61, 36.34], [2.2, 10.78, 36.34], [3.8, 10.78, 34.34], [5.22, 8.62, 34.34], [0.76, 8.57, 32.31], [2.2, 10.74, 32.38], [3.87, 10.72, 30.37], [5.29, 8.59, 30.22], [1.16, 8.8, 28.5], [2.28, 11.03, 28.49], [1.22, 12.97, 47.8], [2.3, 2.16, 48.39], [3.85, 2.15, 46.41], [5.26, 12.96, 46.29], [0.81, 12.95, 44.27], [2.23, 2.14, 44.34], [3.8, 2.13, 42.33], [5.22, 12.94, 42.33], [0.77, 12.94, 40.33], [2.2, 2.13, 40.33], [3.8, 2.13, 38.34], [5.22, 12.94, 38.33], [0.77, 12.94, 36.34], [2.2, 2.13, 36.34], [3.8, 2.13, 34.34], [5.22, 12.94, 34.34], [0.89, 12.95, 32.5], [2.19, 2.19, 32.39], [3.86, 2.23, 30.38], [5.1, 12.96, 30.67], [1.06, 0.0, 29.29], [2.28, 1.94, 28.49], [1.22, 4.32, 47.8], [2.3, 6.48, 48.39], [3.85, 6.48, 46.41], [5.26, 4.32, 46.29], [0.81, 4.3, 44.27], [2.23, 6.47, 44.34], [3.8, 6.45, 42.33], [5.22, 4.29, 42.33], [0.77, 4.29, 40.33], [2.2, 6.45, 40.33], [3.8, 6.45, 38.34], [5.22, 4.29, 38.33], [0.77, 4.29, 36.34], [2.2, 6.45, 36.34], [3.8, 6.45, 34.34], [5.22, 4.29, 34.34], [0.76, 4.36, 32.31], [2.27, 6.47, 32.24], [3.79, 6.48, 30.09], [5.29, 4.36, 30.22], [1.16, 4.17, 28.49], [2.22, 6.49, 28.03]], "relaxed_positions_A": [[6.05, 0.01, 7.61], [0.0, 3.24, 9.02], [1.51, 0.0, 8.76], [1.52, 2.02, 8.81], [1.52, 4.47, 8.8], [6.05, 12.97, 10.17], [6.05, 3.25, 10.93], [0.0, 0.0, 12.14], [1.51, 3.24, 12.22], [1.51, 5.2, 12.18], [1.51, 1.29, 12.17], [0.0, 3.24, 13.47], [0.0, 0.0, 14.16], [0.0, 3.24, 15.44], [1.51, 0.0, 15.44], [1.51, 1.96, 15.44], [1.51, 4.52, 15.44], [0.0, 0.0, 16.72], [0.0, 3.24, 17.4], [0.0, 0.0, 18.68], [1.51, 3.24, 18.68], [1.51, 5.21, 18.68], [1.51, 1.28, 18.68], [0.0, 3.24, 19.96], [0.0, 0.0, 20.64], [6.05, 3.24, 21.95], [1.52, 12.97, 21.91], [1.51, 1.95, 21.93], [1.52, 4.51, 21.96], [6.04, 12.97, 23.21], [6.04, 3.17, 23.94], [6.05, 12.97, 25.12], [1.53, 3.26, 25.21], [1.47, 5.24, 25.08], [1.5, 1.25, 25.31], [0.06, 3.4, 26.51], [6.05, 6.49, 7.61], [0.0, 9.73, 9.02], [1.51, 6.49, 8.76], [1.52, 8.5, 8.81], [1.52, 10.96, 8.8], [6.05, 6.48, 10.17], [6.05, 9.73, 10.93], [0.0, 6.49, 12.14], [1.51, 9.73, 12.22], [1.51, 11.69, 12.18], [1.51, 7.77, 12.17], [0.0, 9.73, 13.47], [0.0, 6.49, 14.16], [0.0, 9.73, 15.44], [1.51, 6.49, 15.44], [1.51, 8.45, 15.44], [1.51, 11.01, 15.44], [0.0, 6.49, 16.72], [0.0, 9.73, 17.4], [0.0, 6.49, 18.68], [1.51, 9.73, 18.68], [1.51, 11.69, 18.68], [1.51, 7.77, 18.68], [0.0, 9.73, 19.96], [0.0, 6.49, 20.64], [6.05, 9.73, 21.95], [1.53, 6.49, 21.93], [1.52, 8.46, 21.96], [1.51, 11.02, 21.94], [6.04, 6.49, 23.13], [6.04, 9.81, 23.94], [6.06, 6.49, 25.02], [1.54, 9.71, 25.22], [1.5, 11.73, 25.31], [1.47, 7.73, 25.09], [0.06, 9.57, 26.51], [3.02, 0.01, 7.61], [3.03, 3.24, 9.02], [4.54, 0.0, 8.76], [4.54, 2.02, 8.81], [4.54, 4.47, 8.8], [3.02, 12.97, 10.17], [3.03, 3.25, 10.93], [3.03, 0.0, 12.14], [4.54, 3.24, 12.22], [4.54, 5.2, 12.18], [4.54, 1.29, 12.17], [3.03, 3.24, 13.47], [3.03, 0.0, 14.16], [3.03, 3.24, 15.44], [4.54, 0.0, 15.44], [4.54, 1.96, 15.44], [4.54, 4.52, 15.44], [3.03, 0.0, 16.72], [3.03, 3.24, 17.4], [3.03, 0.0, 18.68], [4.54, 3.24, 18.68], [4.54, 5.21, 18.68], [4.54, 1.28, 18.68], [3.03, 3.24, 19.96], [3.03, 0.0, 20.64], [3.03, 3.23, 21.94], [4.54, 12.97, 21.9], [4.55, 1.95, 21.91], [4.54, 4.52, 21.94], [3.04, 12.97, 23.26], [3.06, 3.14, 23.9], [3.02, 12.97, 25.22], [4.55, 3.29, 25.32], [4.58, 5.26, 25.23], [4.55, 1.25, 25.41], [3.01, 3.58, 26.37], [3.02, 6.49, 7.61], [3.03, 9.73, 9.02], [4.54, 6.49, 8.76], [4.54, 8.5, 8.81], [4.54, 10.96, 8.8], [3.02, 6.48, 10.17], [3.03, 9.73, 10.93], [3.03, 6.49, 12.14], [4.54, 9.73, 12.22], [4.54, 11.69, 12.18], [4.54, 7.77, 12.17], [3.03, 9.73, 13.47], [3.03, 6.49, 14.16], [3.03, 9.73, 15.44], [4.54, 6.49, 15.44], [4.54, 8.45, 15.44], [4.54, 11.01, 15.44], [3.03, 6.49, 16.72], [3.03, 9.73, 17.4], [3.03, 6.49, 18.68], [4.54, 9.73, 18.68], [4.54, 11.69, 18.68], [4.54, 7.77, 18.68], [3.03, 9.73, 19.96], [3.03, 6.49, 20.64], [3.03, 9.74, 21.95], [4.52, 6.49, 21.91], [4.54, 8.46, 21.94], [4.55, 11.02, 21.91], [3.04, 6.48, 23.24], [3.06, 9.84, 23.9], [3.0, 6.49, 25.3], [4.56, 9.68, 25.32], [4.55, 11.72, 25.41], [4.58, 7.71, 25.23], [3.01, 9.39, 26.37], [1.22, 8.66, 47.8], [2.29, 10.82, 48.4], [3.85, 10.82, 46.41], [5.25, 8.66, 46.3], [0.81, 8.64, 44.27], [2.22, 10.81, 44.35], [3.8, 10.79, 42.34], [5.22, 8.63, 42.34], [0.77, 8.63, 40.34], [2.19, 10.79, 40.34], [3.8, 10.79, 38.34], [5.22, 8.63, 38.34], [0.77, 8.63, 36.35], [2.19, 10.79, 36.34], [3.8, 10.79, 34.35], [5.22, 8.63, 34.35], [0.75, 8.57, 32.32], [2.18, 10.74, 32.39], [3.86, 10.72, 30.4], [5.28, 8.59, 30.22], [1.15, 8.79, 28.5], [2.27, 11.02, 28.5], [1.22, 12.99, 47.8], [2.29, 2.18, 48.4], [3.85, 2.17, 46.41], [5.25, 12.98, 46.3], [0.81, 12.97, 44.27], [2.22, 2.16, 44.35], [3.8, 2.15, 42.34], [5.22, 12.96, 42.34], [0.77, 12.96, 40.34], [2.19, 2.15, 40.34], [3.8, 2.15, 38.34], [5.22, 12.96, 38.34], [0.77, 12.96, 36.35], [2.19, 2.15, 36.34], [3.8, 2.15, 34.35], [5.22, 12.96, 34.35], [0.88, 12.96, 32.5], [2.18, 2.2, 32.39], [3.86, 2.23, 30.4], [5.1, 12.96, 30.67], [1.05, -0.01, 29.28], [2.27, 1.94, 28.49], [1.22, 4.34, 47.8], [2.29, 6.5, 48.4], [3.85, 6.49, 46.41], [5.25, 4.33, 46.3], [0.81, 4.32, 44.27], [2.22, 6.48, 44.35], [3.8, 6.47, 42.34], [5.22, 4.31, 42.34], [0.77, 4.31, 40.34], [2.19, 6.47, 40.34], [3.8, 6.47, 38.34], [5.22, 4.31, 38.34], [0.77, 4.31, 36.35], [2.19, 6.47, 36.34], [3.8, 6.47, 34.35], [5.22, 4.31, 34.35], [0.75, 4.37, 32.32], [2.27, 6.47, 32.24], [3.78, 6.48, 30.1], [5.28, 4.36, 30.22], [1.15, 4.17, 28.5], [2.21, 6.48, 28.01]], "largest_force_eV_per_A": 0.072}, "run_times": ["structure search with the learned potential PET-MAD and D3 (210 atoms): 497 s on 16 vCPUs (AMD EPYC).", "r²SCAN+rVV10 potentials and edges of a bulk crystal in our DFT code, 2 runs (2 to 6 atoms): 3 to 13 s each on 16 vCPUs (AMD EPYC, Intel Xeon).", "HSE06 band edges of a bulk crystal in our DFT code, 2 runs (2 to 6 atoms): 5 to 7 s each on 16 vCPUs (Intel Xeon).", "r²SCAN+rVV10 relaxation of a slab in our DFT code, 3 runs (66 to 210 atoms): 66 to 721 s each on 16 vCPUs (AMD EPYC, Intel Xeon).", "r²SCAN+rVV10 single point of a slab in our DFT code, 3 runs (66 to 210 atoms): 42 to 294 s each on 16 vCPUs (AMD EPYC)."]}